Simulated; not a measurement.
{"interface": "coincidence interface of tetragonal MoSi2(110) with N-terminated wurtzite AlN(000-1)", "series": ["Clean interfaces of tetragonal MoSi2(110) with liners and caps", "Clean interfaces of conductors with N-terminated wurtzite AlN(000-1)"], "method": "Plane-wave PAW r²SCAN in our DFT code, at 0 K, with a smooth cutoff centred on 510 eV. The cell is a superlattice of 153 atoms and 71 Å², with no vacuum. The wire, MoSi2, has its own lattice, and its partner is strained to fit. The atoms and the period were relaxed with 3×3 k-points in the plane and 0.25 eV of Gaussian smearing. The works are from single points with 5×5 k-points and 0.2 eV, extrapolated to no smearing, each with a search for lower electronic states, magnetic ones included. The superlattice's k-points are staggered along z on purpose, for which our DFT code can warn of an asymmetric mesh. A parted cell has 13 Å of vacuum and a dipole correction, and was shaken and relaxed, with the atoms at the superlattice's second interface held. No reconstruction of a bare face was searched for. r²SCAN+rVV10, PBEsol and RPBE are single points on those structures, scaled to their own volumes of MoSi2.", "search": "The learned potentials PET-MAD-XS and PET-MAD proposed forms of a slab, in three independent searches. They made 68 relaxations and 160 short anneals, over translations of one crystal and over the number of MoSi2 formula units at the interface. DFT's low forms then had 8 anneals of 20 ps on another learned potential. The orientation and the partner's termination were chosen, and not searched. The interface was kept sharp, so mixing and reaction weren't tried. The wire's termination was chosen too, and it kept its formula, though a real interface may be richer in one of its elements. r²SCAN relaxed 10 of the forms. The lowest (on the finer mesh, where several were close), or a more symmetric one within 0.03 eV of it, was closed into the superlattice, whose second interface is as cut. That was relaxed again when shaken. Nothing there was over 0.05 eV lower.", "known_errors": "On the same structures of nine interfaces with small repeats and no magnetic metal, two of them with compound wires, VASP's r²SCAN (with rVV10 for one), on other k-points, gave works of separation within 0.05 J/m², and within 1.4%, of our DFT code's. In 12 interfaces with elemental wires that were drawn at random, and in five on SiO2, further anneals of twice the length, from another seed, found no form over 0.05 eV lower. No conductor's thickness was tested. A real liner is often amorphous, off its formula, oxidised or mixed with the wire, and a small cell has no widely spaced misfit dislocations.", "lab_check": "This sort missed its lab check, of works of adhesion. Differences between pairs were off by 1.35 J/m², or 143% of their measured size. Ours was the weakest of the one to three interfaces that we calculated for a pair. Those are at 0 K, and their bare faces can be far more reactive than real ones, while most measurements were made hot.", "doubts": ["Some of these results are doubtful; see the notes after them."], "works": {"about": "The work of adhesion parts the two materials, and leaves a perfect face of MoSi2, for which any atoms come from or go to its bulk. Where the interface had moved the partner's atoms far, its face was also relaxed as cut, and the lower one counts. The work of separation leaves each face with the atoms that it had at the interface, in the nearest minimum, which needn't be their lowest. The last work parts the wire itself, and leaves its 9 nearest atoms in the cell on the partner, in the nearest minimum.", "work_of_adhesion_J_m2": {"r²SCAN": 3.94, "r²SCAN+rVV10": 4.41, "PBEsol": 4.37, "RPBE": 3.42}, "work_of_separation_J_m2": {"r²SCAN": 4.96, "r²SCAN+rVV10": 5.44, "PBEsol": 5.43, "RPBE": 4.32}, "work_of_parting_within_the_wire_J_m2": {"r²SCAN": 3.26, "r²SCAN+rVV10": 3.75, "PBEsol": 3.52, "RPBE": 2.81}, "with_a_thicker_partner": {"about": "The change in r²SCAN's work of adhesion, on the relaxations' mesh, when the partner's middle is repeated and both cells are relaxed again.", "changes": [{"partner_thickness_A": 20.6, "J_m2": 0.04, "percent": 1.0}]}, "weaker_cut_by_the_works_of_separation_and_of_parting": {"within the wire": ["r²SCAN", "r²SCAN+rVV10", "PBEsol", "RPBE"]}}, "r²SCAN": {"surface_cells_of_wire_and_partner": [4, 9], "angle_between_their_shortest_lattice_vectors_deg": 0.1, "wire_strain_percent": 0, "partner_principal_strains_percent": [-2.8, -3.1], "wire_thickness_A": 15.7, "partner_thickness_A": 10.5, "wire_atoms_in_a_full_layer": 12, "wire_atoms_added_at_the_interface": 9, "wires_outer_layers": [{"atoms": 9, "spacing_from_the_partners_first_layer_A": 1.87}], "pairs_across_the_interface": {"Mo-Al": {"shortest_A": 3.15, "within_3.3_A": {"pairs_per_nm2": 9.9, "mean_A": 3.2}}, "Mo-N": {"shortest_A": 2.15, "within_2.7_A": {"pairs_per_nm2": 4.2, "mean_A": 2.19}}, "Si-Al": {"shortest_A": 2.7, "within_2.78_A": {"pairs_per_nm2": 2.8, "mean_A": 2.71}}, "Si-N": {"shortest_A": 1.78, "within_2.18_A": {"pairs_per_nm2": 8.5, "mean_A": 1.81}}}, "layers": {"the wire's first layer": {"Mo": {"atoms": 3, "bader_charge_e": 0.47, "range_of_heights_A": 0.11}, "Si": {"atoms": 6, "bader_charge_e": 0.57, "range_of_heights_A": 0.12}}, "the partner's first layer": {"N": {"atoms": 9, "bader_charge_e": -2.42, "range_of_heights_A": 0.29}}, "the wire's middle": {"Mo": {"atoms": 4, "bader_charge_e": 0.16}, "Si": {"atoms": 8, "bader_charge_e": -0.08}}, "the partner's middle": {"Al": {"atoms": 18, "bader_charge_e": 2.5}, "N": {"atoms": 15, "bader_charge_e": -2.5}}}, "work_functions_of_the_bare_faces_eV": {"wire": 4.09}, "sum_of_the_sizes_of_the_atoms_moments_muB": {"joined": 0.0, "parted between the materials": 6.6, "parted within the wire": 0.0}, "with_more_or_fewer_of_the_wires_atoms": {"about": "These are on the relaxations' mesh, with atoms taken from or given to bulk MoSi2. The search's slabs have only about 8 Å of the wire, with a free face, and could slide and rebuild.", "lowest_slab_found_by_atoms_added_eV": {"+6": 2.47, "+9": 0.0, "+12": 1.71}}}, "structure": {"about": "The superlattice's repeat, relaxed in r²SCAN, in Å. The interface is at z = 13.10, with the wire below it, and x is the wire's [-111].", "cell": [[9.035, 0.0, 0.0], [4.496, 7.837, 0.0], [1.153, 0.649, 26.192]], "atoms": ["Si 12.193 7.536 0.827", "Si 7.652 4.906 0.848", "Si 0.883 0.985 0.883", "Si 3.138 4.911 0.883", "Si 9.931 3.614 0.883", "Si 5.422 3.614 0.886", "Si 7.667 7.526 0.887", "Si 5.410 0.987 0.887", "Mo 5.404 6.220 0.890", "Mo 7.672 2.301 0.891", "Mo 9.925 6.222 0.918", "Mo 3.152 2.299 0.958", "Si 11.036 6.867 3.139", "Si 8.804 5.574 3.142", "Si 4.291 5.578 3.142", "Si 8.782 2.947 3.146", "Si 6.557 1.653 3.148", "Si 6.521 6.865 3.152", "Mo 8.805 0.341 3.156", "Mo 6.540 4.262 3.161", "Si 2.035 1.651 3.161", "Si 4.277 2.950 3.166", "Mo 11.056 4.260 3.172", "Mo 4.290 0.343 3.181", "Si 3.142 4.910 5.393", "Si 9.932 3.611 5.394", "Si 12.184 7.532 5.411", "Si 0.889 0.987 5.412", "Mo 5.405 6.227 5.419", "Mo 7.670 2.293 5.420", "Si 7.650 4.906 5.421", "Si 5.429 3.616 5.423", "Mo 9.920 6.212 5.431", "Si 5.402 0.985 5.432", "Si 7.676 7.535 5.434", "Mo 3.156 2.308 5.436", "Si 4.299 5.571 7.650", "Si 8.776 2.949 7.654", "Mo 11.056 4.259 7.668", "Mo 6.539 4.260 7.668", "Si 11.030 6.875 7.671", "Si 2.045 1.645 7.672", "Mo 8.806 0.343 7.675", "Si 8.774 5.593 7.694", "Si 4.304 2.927 7.698", "Si 6.524 6.877 7.707", "Si 6.552 1.645 7.715", "Mo 4.289 0.342 7.717", "Si 3.226 4.785 9.770", "Si 9.847 3.738 9.777", "Mo 5.369 6.179 9.889", "Si 12.136 7.535 9.889", "Si 0.935 0.988 9.891", "Mo 7.709 2.344 9.902", "Mo 9.883 6.252 9.958", "Mo 3.193 2.263 9.965", "Si 7.610 4.941 10.012", "Si 5.469 3.581 10.021", "Si 7.676 7.462 10.106", "Si 5.406 1.056 10.143", "Mo 10.295 2.779 11.945", "Mo 11.839 5.746 11.947", "Mo 8.812 0.334 12.058", "Si 2.324 0.464 12.201", "Si 3.755 3.413 12.213", "Si 10.762 8.039 12.232", "Si 9.394 5.127 12.246", "Si 5.283 5.854 12.297", "Si 7.824 2.629 12.324", "N 4.273 2.980 13.918", "N 7.312 8.169 13.943", "N 8.837 5.535 13.947", "N 5.806 5.559 13.969", "N 10.286 8.179 13.977", "N 7.305 2.948 13.998", "N 10.337 2.930 14.151", "N 11.818 5.574 14.152", "N 13.326 8.170 14.208", "Al 4.295 1.239 14.577", "Al 7.336 6.420 14.579", "Al 5.789 3.816 14.599", "Al 10.320 6.435 14.674", "Al 8.840 3.805 14.687", "Al 7.315 1.192 14.697", "Al 2.767 3.844 14.703", "Al 1.299 1.208 14.707", "Al 4.271 6.436 14.729", "N 7.309 6.427 16.474", "N 4.309 1.221 16.478", "N 5.801 3.820 16.487", "N 8.801 3.827 16.557", "N 10.302 6.448 16.558", "N 7.294 1.216 16.568", "N 2.804 3.827 16.581", "N 1.307 1.198 16.583", "N 4.299 6.420 16.598", "Al 7.315 8.167 17.161", "Al 10.327 2.951 17.183", "Al 5.809 5.554 17.185", "Al 4.304 2.950 17.189", "Al 8.806 5.570 17.193", "Al 13.314 8.171 17.195", "Al 7.295 2.955 17.199", "Al 10.290 8.182 17.213", "Al 11.814 5.567 17.223", "N 7.315 8.169 19.035", "N 10.325 2.957 19.053", "N 8.814 5.568 19.067", "N 5.804 5.551 19.070", "N 4.307 2.947 19.073", "N 13.304 8.170 19.073", "N 7.298 2.952 19.078", "N 10.301 8.174 19.101", "N 11.813 5.566 19.112", "Al 1.297 1.205 19.649", "Al 8.819 3.822 19.693", "Al 7.307 6.438 19.699", "Al 2.793 3.815 19.731", "Al 4.297 6.433 19.740", "Al 4.299 1.212 19.741", "Al 7.316 1.214 19.747", "Al 5.799 3.819 19.749", "Al 10.307 6.434 19.775", "N 10.333 1.207 21.511", "N 8.833 3.816 21.558", "N 7.306 6.453 21.562", "N 11.825 3.796 21.621", "N 4.281 1.218 21.628", "N 13.349 6.432 21.631", "N 7.326 1.229 21.636", "N 5.795 3.817 21.647", "N 10.301 6.428 21.676", "Al 10.304 2.911 22.219", "Al 7.253 8.177 22.232", "Al 13.354 8.193 22.272", "Al 8.756 5.531 22.294", "Al 5.850 5.563 22.297", "Al 7.338 2.995 22.297", "Al 11.840 5.551 22.330", "Al 10.307 8.196 22.339", "Al 4.296 2.950 22.343", "Si 12.154 7.495 24.739", "Si 9.954 3.616 24.793", "Si 7.698 7.517 24.796", "Mo 9.971 0.997 24.803", "Si 9.951 6.218 24.806", "Si 5.426 6.222 24.814", "Si 7.702 2.291 24.816", "Mo 7.682 4.904 24.838", "Si 5.390 3.575 24.898", "Si 3.211 2.314 24.908", "Mo 12.213 4.898 24.947", "Mo 5.437 1.001 24.951"]}, "notes_on_the_results": {"doubts": ["The searches didn't all end on one form, so a lower one may have been missed."]}, "run_times": ["search for the interface's forms with the learned potentials PET-MAD-XS and PET-MAD, 3 runs (120 atoms): 579 to 819 s each on 16 vCPUs (AMD EPYC, Intel Xeon).", "r²SCAN relaxation of a bulk crystal, in our DFT code, 2 runs (4 to 6 atoms): 11 to 17 s each on 8 vCPUs (AMD EPYC).", "r²SCAN relaxation, in our DFT code, 2 runs (117 to 120 atoms): 51 to 60 s each on 16 vCPUs (AMD EPYC).", "r²SCAN relaxation, in our DFT code, 15 runs (117 to 153 atoms): 9 to 24 s each on one H200.", "anneals by molecular dynamics, and relaxations with a learned potential, and not DFT, 2 runs (117 to 129 atoms): 337 to 421 s each on one shared H100.", "search for the second interface's translation with the learned potential PET-MAD (153 atoms): 118 s on 8 vCPUs (AMD EPYC).", "r²SCAN single point, in our DFT code, 6 runs (144 to 153 atoms): 41 to 104 s each on one H200.", "r²SCAN+rVV10 relaxation of a bulk crystal, in our DFT code (6 atoms): 24 s on 8 vCPUs (AMD EPYC).", "r²SCAN+rVV10 single point, in our DFT code (153 atoms): 42 s on one H100.", "PBEsol relaxation of a bulk crystal, in our DFT code (6 atoms): 18 s on 8 vCPUs (AMD EPYC).", "PBEsol single point, in our DFT code, 3 runs (153 atoms): 17 to 56 s each on one H200.", "RPBE relaxation of a bulk crystal, in our DFT code (6 atoms): 25 s on 8 vCPUs (AMD EPYC).", "RPBE single point, in our DFT code, 4 runs (144 to 153 atoms): 18 to 56 s each on one H200.", "r²SCAN relaxation, in our DFT code (153 atoms): 19 s on one H100.", "r²SCAN+rVV10 single point, in our DFT code, 3 runs (144 to 153 atoms): 49 to 102 s each on one H200.", "PBEsol single point, in our DFT code (144 atoms): 48 s on one H100.", "r²SCAN relaxation, in our DFT code, 4 runs (144 to 225 atoms): 72 to 435 s each on 32 vCPUs (AMD EPYC, Intel Xeon)."]}